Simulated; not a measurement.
{"series": "Adsorption of the compounds MH4 on Si(100)-(2×1), with one Cl on each dimer atom", "what_changes": "the central atom M", "about": "These values are gathered from the members' own records, and the series may have further members that aren't given here. A pair of members is compared in the methods that have both. The methods disagree on it if two put it in opposite orders, each by more than any stated margin, and it's otherwise too close to tell if one is within that margin. Signs are counted likewise. A percentage is null where the mean size is within the margin. Agreement between methods doesn't show that they're right.", "quantities": [{"quantity": "adsorption energy, in eV", "methods_and_checks": ["Plane-wave PAW DFT, with one adsorbate in a periodic slab's cell. A learned potential proposed the poses, r²SCAN+rVV10 relaxed the best, and the other functionals took its lowest structure, which they relaxed again on metals and left as it was elsewhere, so another form may be lower in them. Each value is for the lowest structure found in which the adsorbate stays whole, counted from the clean slab and the free adsorbate, and is negative for binding. A member that reacted in every start, or in effect in its lowest structure, is missing. Reactions weren't searched for and no barrier was calculated, so a member with no remark on a lower product may be only metastable too. Members can also differ in their cell, as each one's coverage shows, and unlike surfaces in their slab's thickness and in how fully they're ended."], "members": [{"member": "CH4", "note": "0.8 per nm²; no bond to the surface; its class is unchecked against measurements", "r²SCAN+rVV10": -0.11, "rev-vdW-DF2": -0.1, "RPBE-D3": -0.11, "HSE06-D3": -0.12, "ωB97M-V": -0.12}, {"member": "SiH4", "note": "0.8 per nm²; no bond to the surface; its class is unchecked against measurements", "r²SCAN+rVV10": -0.13, "rev-vdW-DF2": -0.13, "RPBE-D3": -0.14, "HSE06-D3": -0.18, "ωB97M-V": -0.16}, {"member": "GeH4", "note": "0.8 per nm²; no bond to the surface; its class is unchecked against measurements", "r²SCAN+rVV10": -0.14, "rev-vdW-DF2": -0.13, "RPBE-D3": -0.15, "HSE06-D3": -0.18, "ωB97M-V": -0.16}], "agreement": {"margin": 0.05, "all methods": {"on_each_member's_sign": {"agree": 3, "disagree": 0}, "on_each_pair's_order": {"agree": 0, "disagree": 0, "too_close_to_tell": 3}}, "rev-vdW-DF2 against r²SCAN+rVV10": {"on_each_member's_sign": {"agree": 3, "disagree": 0}, "on_each_pair's_order": {"agree": 0, "disagree": 0, "too_close_to_tell": 3}, "mean_difference": 0.00667, "mean_absolute_difference_as_percent_of_the_mean_size": 5.3, "mean_absolute_difference_in_changes_between_members_as_percent_of_their_mean_size": null}, "RPBE-D3 against r²SCAN+rVV10": {"on_each_member's_sign": {"agree": 3, "disagree": 0}, "on_each_pair's_order": {"agree": 0, "disagree": 0, "too_close_to_tell": 3}, "mean_difference": -0.00667, "mean_absolute_difference_as_percent_of_the_mean_size": 5.3, "mean_absolute_difference_in_changes_between_members_as_percent_of_their_mean_size": null}, "HSE06-D3 against r²SCAN+rVV10": {"on_each_member's_sign": {"agree": 3, "disagree": 0}, "on_each_pair's_order": {"agree": 0, "disagree": 0, "too_close_to_tell": 3}, "mean_difference": -0.0333, "mean_absolute_difference_as_percent_of_the_mean_size": 26.3, "mean_absolute_difference_in_changes_between_members_as_percent_of_their_mean_size": null}, "ωB97M-V against r²SCAN+rVV10": {"on_each_member's_sign": {"agree": 3, "disagree": 0}, "on_each_pair's_order": {"agree": 0, "disagree": 0, "too_close_to_tell": 3}, "mean_difference": -0.02, "mean_absolute_difference_as_percent_of_the_mean_size": 15.8, "mean_absolute_difference_in_changes_between_members_as_percent_of_their_mean_size": null}}}]}